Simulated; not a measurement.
{"material": "amorphous Si₅₃La₂₉Al₁₈ oxide", "family": "silicate, aluminate and oxynitride glasses", "design": {"Al": 18, "Mg": 0, "Sr": 0, "La": 29, "Y": 0, "Sc": 0, "Ta": 0, "Ti": 0, "nitrogen": 0}, "nominal_atomic_percent": {"Si": 19.17, "La": 10.49, "Al": 6.51, "O": 63.83}, "method": "One small cell of this glass, which a learned potential quenched from the melt. r²SCAN in the DFT code relaxed the atoms without spin, in a cell whose volume the potential had set, and HSE06 was run on the result. A gap lies between a cell's highest filled and lowest empty levels at Γ, so tail and defect states count. The formation energy is from the elements' crystals and O₂ and N₂ molecules, with no correction. The quench is many orders of magnitude faster than any real melt's, and the glass has no hydrogen or pores, so a deposited film may be denser or lighter. This composition may crystallise or unmix when it is really melted.", "check_against_measurements": "None of these values has been checked against measurements.", "atoms_in_the_cell": {"Al": 5, "La": 9, "O": 51, "Si": 15}, "shows_crystalline_order": false, "formation_energy_ev_per_atom": -3.22, "r2scan_gap_ev": 4.207, "hse06_gap_ev": 5.373, "relaxation": {"converged": true, "steps": 13, "energy_change_ev": -0.181, "largest_force_left_ev_per_angstrom": 0.032}, "structure_from_the_learned_potential": {"cubic_cell_side_angstrom": 10.533, "positions_angstrom": {"Al": [[8.336, 10.083, 4.544], [1.727, 2.207, 8.133], [0.143, 8.007, 0.606], [4.379, 1.436, 9.533], [1.588, 6.525, 2.995]], "La": [[4.882, 3.438, 6.804], [4.966, 1.059, 3.72], [10.116, 9.694, 7.565], [4.662, 9.021, 0.128], [8.412, 2.702, 3.681], [0.772, 10.202, 3.037], [1.337, 4.004, 0.959], [2.954, 7.622, 6.272], [6.163, 10.132, 6.922]], "O": [[4.799, 7.61, 2.446], [7.189, 4.139, 0.886], [8.117, 3.992, 5.447], [0.994, 6.643, 1.342], [9.641, 8.169, 9.628], [8.572, 6.239, 0.283], [4.228, 1.075, 6.131], [9.507, 8.408, 1.863], [7.433, 9.351, 3.181], [3.168, 0.491, 10.445], [3.836, 5.577, 5.375], [7.161, 7.28, 8.771], [9.995, 8.796, 4.504], [5.141, 7.813, 7.26], [9.096, 2.455, 8.148], [7.703, 1.863, 10.341], [9.529, 0.754, 3.913], [6.464, 2.131, 7.929], [5.151, 2.488, 0.14], [2.458, 0.578, 4.294], [5.397, 6.146, 0.545], [9.558, 4.295, 2.078], [4.519, 9.011, 4.789], [3.493, 7.349, 9.72], [8.769, 6.622, 5.61], [6.686, 5.568, 6.819], [3.445, 2.431, 8.436], [2.619, 5.056, 3.011], [7.259, 6.795, 2.465], [2.442, 8.011, 3.524], [3.119, 4.769, 10.447], [0.493, 7.636, 6.635], [1.086, 1.538, 1.2], [9.155, 5.054, 7.692], [6.986, 0.864, 4.865], [5.243, 10.499, 9.08], [8.273, 9.469, 6.192], [0.504, 6.343, 4.318], [8.124, 0.083, 8.482], [0.888, 3.701, 8.433], [0.974, 0.884, 9.104], [9.643, 4.098, 10.124], [7.304, 8.497, 0.544], [4.987, 5.514, 8.614], [2.235, 9.811, 6.674], [4.22, 3.226, 4.41], [3.936, 9.906, 2.296], [1.602, 1.782, 6.468], [6.647, 2.005, 2.253], [1.113, 9.505, 0.542], [5.282, 5.128, 3.083]], "Si": [[10.187, 7.355, 5.251], [1.557, 0.483, 0.049], [5.986, 6.6, 7.857], [4.136, 5.899, 10.015], [5.742, 6.324, 2.13], [3.944, 8.67, 3.343], [9.829, 3.843, 8.514], [3.933, 4.757, 3.97], [8.696, 4.713, 0.789], [8.252, 5.297, 6.341], [7.799, 1.625, 8.731], [6.609, 2.598, 0.757], [2.639, 0.661, 5.91], [8.166, 7.562, 9.993], [7.92, 8.281, 2.117]]}}, "structure_relaxed_by_dft": {"cubic_cell_side_angstrom": 10.533, "positions_angstrom": {"Al": [[8.047, 10.363, 4.44], [1.695, 2.166, 8.146], [0.163, 8.038, 0.663], [4.334, 1.45, 9.524], [1.62, 6.508, 3.015]], "La": [[4.917, 3.385, 6.762], [4.794, 1.083, 3.644], [10.111, 9.714, 7.315], [4.716, 9.073, 0.166], [8.289, 2.856, 3.528], [0.683, 10.213, 3.123], [1.354, 4.03, 0.866], [2.949, 7.607, 6.294], [6.094, 10.127, 6.88]], "O": [[4.795, 7.568, 2.503], [7.266, 4.01, 1.025], [8.083, 4.024, 5.394], [1.036, 6.668, 1.356], [9.672, 8.142, 9.702], [8.482, 6.191, 0.259], [4.163, 1.095, 6.131], [9.531, 8.359, 1.979], [7.369, 9.391, 3.133], [3.167, 0.513, 10.487], [3.846, 5.576, 5.369], [7.19, 7.358, 8.766], [10.332, 8.791, 4.755], [5.162, 7.82, 7.268], [9.127, 2.401, 8.1], [7.682, 1.836, 10.257], [9.366, 0.847, 3.825], [6.507, 2.099, 7.836], [5.151, 2.549, 0.063], [2.392, 0.594, 4.311], [5.447, 6.098, 0.612], [9.641, 4.369, 2.044], [4.517, 9.074, 4.783], [3.585, 7.354, 9.776], [8.855, 6.632, 5.604], [6.741, 5.627, 6.817], [3.413, 2.433, 8.407], [2.669, 5.054, 2.963], [7.276, 6.798, 2.529], [2.46, 7.979, 3.582], [3.178, 4.76, 10.418], [0.55, 7.491, 6.796], [1.124, 1.61, 1.217], [9.193, 5.002, 7.635], [6.776, 1.032, 4.816], [5.223, 0.003, 9.071], [8.201, 9.619, 6.001], [0.623, 6.258, 4.403], [8.125, 0.026, 8.395], [0.893, 3.675, 8.498], [0.976, 0.859, 9.14], [9.59, 4.05, 10.094], [7.348, 8.499, 0.575], [5.074, 5.525, 8.651], [2.231, 9.77, 6.658], [4.173, 3.23, 4.417], [3.88, 9.857, 2.291], [1.485, 1.685, 6.506], [6.573, 1.85, 2.169], [1.089, 9.555, 0.636], [5.337, 5.086, 3.135]], "Si": [[10.342, 7.276, 5.349], [1.55, 0.509, 0.096], [6.027, 6.63, 7.869], [4.213, 5.895, 10.046], [5.761, 6.311, 2.193], [3.935, 8.646, 3.36], [9.823, 3.799, 8.497], [3.939, 4.762, 3.974], [8.713, 4.694, 0.777], [8.276, 5.304, 6.308], [7.817, 1.57, 8.657], [6.596, 2.524, 0.712], [2.589, 0.64, 5.92], [8.186, 7.568, 10.012], [7.924, 8.278, 2.153]]}}, "run_times": ["a learned potential's quench at 7 K/ps in LAMMPS, 4 melts to a run, 4 runs (398 to 401 atoms): 4,823 to 4,955 s each on 4 vCPUs (AMD EPYC).", "a learned potential's quench of 6 small cells in LAMMPS (80 atoms): 303 s on 4 vCPUs (AMD EPYC).", "r²SCAN relaxation, 6 runs (80 to 83 atoms): 30 to 73 s each on 16 vCPUs (AMD EPYC).", "r²SCAN single point, 6 runs (80 to 83 atoms): 6 to 11 s each on 16 vCPUs (AMD EPYC, Intel Xeon).", "HSE06 single point, 6 runs (80 to 83 atoms): 14 to 23 s each on 16 vCPUs (AMD EPYC)."]}